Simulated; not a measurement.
{"material": "Pm-3m ThRh₃(100) on F-43m GaP(110)", "family": "metals on semiconductors and insulators", "design": {"substrate": "GaP", "film": "ThRh3", "fit": 1}, "method": "One abrupt interface between two stoichiometric slabs in vacuum, at 0 K, with the film strained to the substrate. Indices are on the axes of each space group's standard setting. Each crystal was relaxed beforehand in r²SCAN+rVV10 in VASP. The learned potential PET-MAD ranked its faces and endings, and with D3 chose the arrangement, and but for magnetic metals and some other magnets set the film's thinning and inner displacements and each slab's far face, which DFT holds as they are. r²SCAN+rVV10 in our DFT code (PAW, 480 eV, dipole correction) relaxed up to 6 Å on each side of the interface, and the same atoms of each slab alone, for up to three pairs of endings. The values are those of the pair with the highest work of separation less the cost of its two cuts, which is the potential's less what the bare slabs gain in DFT. Band edges are those of the unstrained bulk crystals in HSE06, plus any spin–orbit shift from r²SCAN in VASP, lined up by the atoms' potentials in each slab's middle, and followed to the interface along any field there.", "check_against_measurements": {"summary": "The barriers were compared with published measurements on 249 pairs, whatever face was measured and with a pair's two barriers related by its measured gap, and were 0.45 eV off for electrons and 0.53 for holes (root mean square), with the largest misses on wide gaps. Their differences between two substrates under one metal beat predicting none, though for electrons only narrowly without the gaps of over 5 eV, but those between two metals on one substrate didn't: they were 0.44 eV off against 0.38, though 70% of those measured at 0.2 eV or more had the right sign. The works were compared with those of 62 pairs, mostly from liquid drops on ceramics or glass and then raised by 28% (the median by which the solid metals' calculated surface energies exceed their liquids' measured surface tensions), and were 0.76 J/m² too high on average, most of all on nitrides, SiC and diamond, and their differences were worse than predicting none (1.04 against 0.54 J/m²). The dipole is unchecked. Where two metals' barriers were calculated to differ by 0.65 eV or more, the measured difference was typically a third of that, so a ranking of metals is the calculation's, and may not hold in real contacts. The 25 electron barriers that were calculated at 0.6 eV or less, with 1.5 eV or more for holes, were 0.5 eV too low on average. About a fifth of the library was added after this comparison: most of its magnets, ordered alloys and semimetals, every crystal of over 24 atoms, and those with Pr, Nd or a noble gas. Eleven electron barriers with those metals, seven of them Cr's, were then 0.77 eV off, or 0.43 without Cr on BN, which was 2.2 eV too low. Three more were stopped unfinished.", "properties": {"electron barrier": {"bar": "missed, with an error in a change of substrate of 0.63 eV, against a bar of 0.40 and 1.31 for predicting no change", "least_change_taken_as_resolved": "0.65 eV"}, "hole barrier": {"bar": "missed, with an error in a change of substrate of 0.80 eV, against a bar of 0.40 and 1.71 for predicting no change", "least_change_taken_as_resolved": "0.8 eV"}}, "failed": {"a barrier's change between two metals on one substrate": "an error of 0.44 eV, against a bar of 0.40 and 0.38 for predicting no change", "work of separation": "an error in a change of 1.04 J/m², against a bar of 0.45 and 0.54 for predicting no change"}}, "known_limit": "Against measurements of liquid metals on crystals with a gap, this method's works of separation did worse than predicting no change. They are those of ideal, clean faces, and can be many times the measured ones, above all on diamond, SiC and nitrides. Our DFT code often warns that a k-mesh, which is shifted off Γ, lacks the crystal's symmetry. For 107 bulk crystals with that warning, the HSE06 gaps were within 0.1 eV of VASP's. Its effect on the slabs is untested.", "warnings": ["Nothing tests how far the two crystals would react in time, or whether this interface could be grown. Other faces, endings or oxygen contents can give very different values."], "caution": "Some of these results are doubtful; see the notes after them.", "substrate": {"formula": "GaP", "space_group": "F-43m", "lattice_lengths_A": [5.434, 5.434, 5.434], "face": "(110)", "cells_in_the_ending": 1, "outer_planes_before_relaxing": "GaP, GaP at 1.9 Å", "on_the_relaxed_bare_face": "each element's outermost atom lies at a depth of 0.0 Å for P and 0.6 Å for Ga", "hse06_gap_eV": 2.21, "r2scan_rvv10_gap_without_spin_orbit_coupling_eV": 1.79, "spin_orbit_coupling_included": true, "bare_ionisation_energy_eV": 5.75, "bare_electron_affinity_eV": 3.53}, "film": {"formula": "ThRh3", "space_group": "Pm-3m", "lattice_lengths_A": [4.095, 4.095, 4.095], "face": "(100)", "cells_in_the_ending": 1, "outer_planes_before_relaxing": "Rh₂, ThRh at 2.0 Å", "on_the_relaxed_bare_face": "each element's outermost atom lies at a depth of 0.0 Å for Rh and 2.0 Å for Th", "note": "The lattice lengths are the unstrained crystal's, and the bare levels the strained film's.", "bare_work_function_eV": 4.86}, "fit": "6 cells of ThRh₃(100) on 5 of GaP(110), with [012] along [1-11], in 104.4 Å² and 172 atoms; the film is strained by +4.9% and −1.1% in the plane and −1.7% along its normal", "values": {"electron_barrier_eV": 1.56, "hole_barrier_eV": 0.66, "work_of_separation_J_per_m2": 4.0, "shortest_distance_across_A": 2.19, "interface_dipole_eV": -0.23}, "standard_errors": {}, "definitions": {"electron_barrier_eV": "The substrate's conduction edge less the Fermi level.", "hole_barrier_eV": "The Fermi level less the substrate's valence edge.", "work_of_separation_J_per_m2": "The energy to part the interface into two relaxed slabs, with the film still strained.", "shortest_distance_across_A": "The shortest distance between an atom of the substrate and one of the film.", "interface_dipole_eV": "How far joining raises the film's levels against the substrate's, from where a common vacuum level puts them."}, "search": ["the learned potential PET-MAD, with D3's dispersion, relaxed 32 placings of 2 pairs of endings, and has a work of separation of 4.08 J/m² for this one", "GaP ends, before relaxing and in one cell of its face, in GaP, GaP at 1.9 Å", "ThRh₃ ends, before relaxing and in one cell of its face, in Rh₂, ThRh at 2.0 Å"], "other_endings": [], "bonding": "shortest distance across 2.19 Å (Rh–P, the film's atom first); contacts within 1.17 times their covalent radii and 0.7 Å of both atoms' shortest: Rh–P 22.0 per nm² at 2.19–2.76 Å, Rh–Ga 20.1 per nm² at 2.40–2.93 Å", "structure": {"cell_A": [[-7.685, 5.434, 0.0], [-3.843, -10.869, 0.0], [0.0, 0.0, 43.2]], "symbols": "Ga P Ga P Ga P Ga P Ga P Ga P Ga P Ga P Ga P Ga P Ga P Ga P Ga P Ga P Ga P Ga P Ga P Ga P Ga P Ga P Ga P Ga P Ga P Ga P Ga P Ga P Ga P Ga P Ga P Ga P Ga P Ga P Ga P Ga P Ga P Ga P Ga P Ga P Ga P Ga P Ga P Ga P Ga P Ga P Ga P Ga P Ga P Ga P Ga P Ga P Th Rh Rh Rh Th Rh Rh Rh Th Rh Rh Rh Th Rh Rh Rh Th Rh Rh Rh Th Rh Rh Rh Th Rh Rh Rh Th Rh Rh Rh Th Rh Rh Rh Th Rh Rh Rh Th Rh Rh Rh Th Rh Rh Rh Th Rh Rh Rh Th Rh Rh Rh Th Rh Rh Rh Th Rh Rh Rh Th Rh Rh Rh Th Rh Rh Rh", "substrate_atoms": 100, "positions_from_the_learned_potential_A": [[-5.77, -3.1, 7.65], [-7.69, -4.23, 7.05], [-7.69, -5.43, 9.1], [-5.77, -1.36, 9.18], [-5.76, -2.73, 11.11], [-7.69, -4.1, 11.07], [-7.69, -5.43, 13.01], [-5.76, -1.36, 13.01], [-5.76, -2.72, 14.93], [-7.69, -4.08, 14.93], [-7.69, -5.43, 16.85], [-5.76, -1.36, 16.85], [-5.76, -2.72, 18.77], [-7.69, -4.08, 18.77], [-7.61, -5.54, 20.59], [-5.74, -1.36, 20.74], [-5.71, -2.93, 22.48], [-7.64, -4.23, 22.48], [-7.05, -5.32, 24.44], [-5.82, -2.53, 24.81], [-5.77, 2.34, 7.65], [-7.69, 1.2, 7.05], [-7.69, 0.0, 9.1], [-9.61, -6.79, 9.18], [-5.76, 2.7, 11.11], [-7.69, 1.34, 11.07], [-7.69, 0.0, 13.01], [-5.76, 4.08, 13.01], [-5.76, 2.72, 14.93], [-7.69, 1.36, 14.93], [-7.69, 0.0, 16.85], [-5.76, 4.08, 16.85], [-5.76, 2.72, 18.77], [-7.69, 1.36, 18.77], [-7.7, -0.07, 20.65], [-9.63, -6.69, 20.62], [-5.8, 2.89, 22.53], [-7.75, 1.58, 22.29], [-7.66, 1.07, 24.48], [-6.23, 3.77, 24.76], [-1.93, -3.1, 7.65], [-3.85, -4.23, 7.05], [-3.84, -5.43, 9.1], [-1.92, -1.36, 9.18], [-1.92, -2.73, 11.11], [-3.84, -4.1, 11.07], [-3.84, -5.43, 13.01], [-1.92, -1.36, 13.01], [-1.92, -2.72, 14.93], [-3.84, -4.08, 14.93], [-3.84, -5.43, 16.85], [-1.92, -1.36, 16.85], [-1.92, -2.72, 18.77], [-3.84, -4.08, 18.77], [-3.85, -5.55, 20.62], [-1.94, -1.25, 20.62], [-2.04, -2.61, 22.49], [-3.76, -4.23, 22.51], [-3.84, -5.69, 24.41], [-2.74, -3.14, 26.15], [-5.77, -8.53, 7.65], [-3.85, 1.2, 7.05], [-3.84, 0.0, 9.1], [-5.77, -6.79, 9.18], [-5.76, -8.17, 11.11], [-3.84, 1.34, 11.07], [-3.84, 0.0, 13.01], [-5.76, -6.79, 13.01], [-5.76, -8.15, 14.93], [-3.84, 1.36, 14.93], [-3.84, 0.0, 16.85], [-5.76, -6.79, 16.85], [-5.76, -8.15, 18.77], [-3.84, 1.36, 18.77], [-3.86, 0.07, 20.71], [-5.75, -6.93, 20.82], [-5.71, -8.06, 23.1], [-3.91, 1.46, 22.61], [-4.79, 0.38, 24.46], [-4.7, -9.03, 25.95], [-9.61, -3.1, 7.65], [-3.85, -9.67, 7.05], [-3.84, -10.87, 9.1], [-9.61, -1.36, 9.18], [-9.61, -2.73, 11.11], [-3.84, -9.53, 11.07], [0.0, 0.0, 13.01], [-9.61, -1.36, 13.01], [-9.61, -2.72, 14.93], [-3.84, -9.51, 14.93], [0.0, 0.0, 16.85], [-9.61, -1.36, 16.85], [-9.61, -2.72, 18.77], [-3.84, -9.51, 18.77], [-3.86, -10.75, 20.8], [-9.6, -1.44, 20.74], [-9.53, -2.82, 22.7], [-3.83, -9.58, 22.9], [-2.19, -1.1, 24.42], [-8.8, -1.72, 24.77], [-7.67, -7.93, 36.15], [-6.71, 3.84, 35.98], [-8.64, -6.12, 34.17], [-5.75, 2.03, 34.17], [-7.67, -7.93, 32.13], [-6.71, 3.85, 32.12], [-8.64, -6.12, 30.11], [-5.74, 2.04, 30.13], [-7.67, -7.93, 28.12], [-6.71, 3.85, 28.08], [-8.53, -6.22, 26.12], [-5.72, 1.94, 26.07], [-5.75, -2.49, 36.15], [-8.63, -1.6, 35.98], [-6.72, -0.68, 34.17], [-7.67, -3.4, 34.17], [-5.75, -2.49, 32.13], [-8.64, -1.59, 32.12], [-6.72, -0.68, 30.14], [-7.7, -3.42, 30.12], [-5.89, -2.5, 28.23], [-8.63, -1.57, 28.08], [-6.88, -0.75, 25.75], [-7.67, -3.4, 25.96], [-7.67, 1.13, 36.15], [-2.87, -3.41, 35.98], [-0.95, -2.49, 34.17], [-1.9, -5.21, 34.17], [-7.67, 1.13, 32.13], [-2.87, -3.4, 32.12], [-0.93, -2.48, 30.11], [-1.86, -5.24, 30.12], [-7.57, 1.12, 28.17], [-2.89, -3.4, 28.35], [-8.27, 2.92, 25.93], [-1.89, -5.21, 25.97], [-1.91, -0.68, 36.15], [-4.79, 0.22, 35.98], [-2.88, 1.13, 34.17], [-3.83, -1.59, 34.17], [-1.91, -0.68, 32.13], [-4.79, 0.22, 32.12], [-2.87, 1.12, 30.1], [-3.84, -1.57, 30.13], [-1.84, -0.67, 28.1], [-4.75, 0.18, 28.12], [-2.9, 0.95, 26.03], [-4.17, -1.47, 25.96], [-9.59, -4.3, 36.15], [-4.79, -8.84, 35.98], [-2.88, -7.93, 34.17], [-3.83, -10.65, 34.17], [-9.59, -4.3, 32.13], [-4.79, -8.83, 32.12], [-2.85, -7.94, 30.09], [-3.82, -10.65, 30.08], [-9.59, -4.37, 28.07], [-4.79, -8.8, 28.19], [-2.83, -7.81, 26.09], [-0.11, 0.03, 24.89], [-3.83, -6.12, 36.15], [-6.71, -5.22, 35.98], [-4.8, -4.31, 34.17], [-5.75, -7.03, 34.17], [-3.83, -6.12, 32.13], [-6.71, -5.21, 32.12], [-4.83, -4.31, 30.15], [-5.77, -7.01, 30.14], [-3.85, -6.13, 28.19], [-6.67, -5.26, 28.07], [-4.86, -4.2, 26.08], [-5.62, -7.0, 25.48]], "relaxed_positions_A": [[-5.77, -3.1, 7.65], [-7.69, -4.23, 7.05], [-7.69, -5.43, 9.1], [-5.77, -1.36, 9.18], [-5.76, -2.73, 11.11], [-7.69, -4.1, 11.07], [-7.69, -5.43, 13.01], [-5.76, -1.36, 13.01], [-5.76, -2.72, 14.93], [-7.69, -4.08, 14.93], [-7.69, -5.43, 16.85], [-5.76, -1.36, 16.85], [-5.76, -2.72, 18.77], [-7.69, -4.08, 18.77], [-7.6, -5.55, 20.57], [-5.74, -1.36, 20.74], [-5.7, -2.94, 22.49], [-7.63, -4.23, 22.46], [-7.09, -5.32, 24.44], [-5.75, -2.51, 24.83], [-5.77, 2.34, 7.65], [-7.69, 1.2, 7.05], [-7.69, 0.0, 9.1], [-9.61, -6.79, 9.18], [-5.76, 2.7, 11.11], [-7.69, 1.34, 11.07], [-7.69, 0.0, 13.01], [-5.76, 4.08, 13.01], [-5.76, 2.72, 14.93], [-7.69, 1.36, 14.93], [-7.69, 0.0, 16.85], [-5.76, 4.08, 16.85], [-5.76, 2.72, 18.77], [-7.69, 1.36, 18.77], [-7.71, -0.07, 20.66], [-9.64, -6.68, 20.6], [-5.79, 2.91, 22.51], [-7.74, 1.58, 22.32], [-7.72, 1.12, 24.52], [-6.26, 3.85, 24.67], [-1.93, -3.1, 7.65], [-3.85, -4.23, 7.05], [-3.84, -5.43, 9.1], [-1.92, -1.36, 9.18], [-1.92, -2.73, 11.11], [-3.84, -4.1, 11.07], [-3.84, -5.43, 13.01], [-1.92, -1.36, 13.01], [-1.92, -2.72, 14.93], [-3.84, -4.08, 14.93], [-3.84, -5.43, 16.85], [-1.92, -1.36, 16.85], [-1.92, -2.72, 18.77], [-3.84, -4.08, 18.77], [-3.86, -5.56, 20.61], [-1.95, -1.26, 20.65], [-2.06, -2.65, 22.52], [-3.76, -4.28, 22.55], [-3.87, -5.8, 24.43], [-2.82, -3.36, 26.84], [-5.77, -8.53, 7.65], [-3.85, 1.2, 7.05], [-3.84, 0.0, 9.1], [-5.77, -6.79, 9.18], [-5.76, -8.17, 11.11], [-3.84, 1.34, 11.07], [-3.84, 0.0, 13.01], [-5.76, -6.79, 13.01], [-5.76, -8.15, 14.93], [-3.84, 1.36, 14.93], [-3.84, 0.0, 16.85], [-5.76, -6.79, 16.85], [-5.76, -8.15, 18.77], [-3.84, 1.36, 18.77], [-3.87, 0.08, 20.72], [-5.74, -6.94, 20.82], [-5.74, -8.05, 23.15], [-3.92, 1.46, 22.64], [-4.82, 0.42, 24.56], [-4.71, -8.96, 26.17], [-9.61, -3.1, 7.65], [-3.85, -9.67, 7.05], [-3.84, -10.87, 9.1], [-9.61, -1.36, 9.18], [-9.61, -2.73, 11.11], [-3.84, -9.53, 11.07], [0.0, 0.0, 13.01], [-9.61, -1.36, 13.01], [-9.61, -2.72, 14.93], [-3.84, -9.51, 14.93], [0.0, 0.0, 16.85], [-9.61, -1.36, 16.85], [-9.61, -2.72, 18.77], [-3.84, -9.51, 18.77], [-3.86, -10.73, 20.83], [-9.6, -1.44, 20.74], [-9.51, -2.82, 22.7], [-3.82, -9.55, 22.96], [-2.12, -0.9, 24.36], [-8.74, -1.71, 24.74], [-7.68, -7.89, 36.18], [-6.72, 3.88, 36.01], [-8.65, -6.08, 34.2], [-5.75, 2.07, 34.2], [-7.68, -7.89, 32.16], [-6.72, 3.89, 32.15], [-8.65, -6.09, 30.13], [-5.72, 2.06, 30.13], [-7.69, -7.89, 28.1], [-6.75, 3.89, 28.03], [-8.6, -6.16, 26.09], [-5.88, 2.05, 26.03], [-5.76, -2.45, 36.18], [-8.64, -1.56, 36.01], [-6.73, -0.64, 34.2], [-7.68, -3.36, 34.2], [-5.76, -2.45, 32.16], [-8.64, -1.55, 32.15], [-6.73, -0.64, 30.14], [-7.72, -3.37, 30.14], [-5.86, -2.44, 28.17], [-8.67, -1.55, 28.07], [-6.79, -0.73, 25.76], [-7.63, -3.36, 25.96], [-7.68, 1.17, 36.18], [-2.88, -3.37, 36.01], [-0.96, -2.45, 34.2], [-1.91, -5.17, 34.2], [-7.68, 1.17, 32.16], [-2.88, -3.36, 32.15], [-0.74, -2.41, 30.16], [-1.76, -5.3, 30.19], [-7.62, 1.17, 28.12], [-2.87, -3.33, 29.03], [-8.57, 2.98, 25.9], [-1.88, -5.23, 25.9], [-1.91, -0.64, 36.18], [-4.8, 0.26, 36.01], [-2.88, 1.17, 34.2], [-3.83, -1.55, 34.2], [-1.92, -0.64, 32.16], [-4.8, 0.26, 32.15], [-2.89, 1.18, 30.11], [-4.01, -1.38, 30.17], [-1.88, -0.64, 28.12], [-4.77, 0.25, 28.01], [-2.9, 1.02, 25.99], [-3.95, -1.58, 25.89], [-9.6, -4.26, 36.18], [-4.8, -8.8, 36.01], [-2.88, -7.89, 34.2], [-3.83, -10.61, 34.2], [-9.6, -4.26, 32.16], [-4.8, -8.79, 32.15], [-2.83, -7.91, 30.13], [-3.8, -10.62, 30.12], [-9.58, -4.34, 28.09], [-4.77, -8.75, 28.38], [-2.79, -7.81, 26.05], [-0.05, 0.12, 25.02], [-3.83, -6.08, 36.18], [-6.72, -5.18, 36.01], [-4.8, -4.27, 34.2], [-5.75, -6.99, 34.2], [-3.84, -6.08, 32.16], [-6.72, -5.17, 32.15], [-5.0, -4.3, 30.18], [-5.81, -6.95, 30.15], [-3.82, -6.05, 28.2], [-6.7, -5.2, 28.04], [-4.87, -4.24, 26.02], [-5.69, -6.99, 25.55]], "largest_force_eV_per_A": 0.029}, "notes_on_the_results": {"warnings": ["The joined cell has rearranged, moving an atom of P in GaP by 3.2 Å, and another search could end elsewhere.", "The crystals have begun to react or mix, and the values include that. These atoms have lost at least half of their shortest bonds to their own crystal, and are bonded to the other: 4 Ga of GaP (from P to Rh) and 4 P of GaP (from Ga to Rh).", "Alone, the slab of ThRh₃ has rearranged, moving an atom of Rh by 2.9 Å. Its bare levels are that slab's, and the work is measured against it."]}, "run_times": ["structure search with the learned potential PET-MAD and D3 (172 atoms): 531 s on 16 vCPUs (AMD EPYC).", "r²SCAN+rVV10 potentials and edges of a bulk crystal in our DFT code (2 atoms): 3 s on 16 vCPUs (AMD EPYC).", "HSE06 band edges of a bulk crystal in our DFT code (2 atoms): 8 s on 16 vCPUs (Intel Xeon).", "r²SCAN+rVV10 relaxation of a slab in our DFT code, 3 runs (72 to 172 atoms): 52 to 900 s each on 16 vCPUs (AMD EPYC).", "r²SCAN+rVV10 single point of a slab in our DFT code (172 atoms): 249 s on 60 vCPUs (AMD EPYC).", "r²SCAN+rVV10 single point of a slab in our DFT code, 2 runs (72 to 100 atoms): 103 to 117 s each on 16 vCPUs (AMD EPYC)."]}